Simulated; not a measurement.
{"formula": "Y3Ir2", "space_group": "R-3", "property": "Bader charges", "method": {"name": "r²SCAN, with Bader's analysis of the density", "program": "our DFT code", "known_error": "In our tests on over 100 crystals, our DFT code's and VASP's mean charges of an element differed by 0.01 e in the median, and by about 0.3 e at most, in perchlorates, where our DFT code's match a calculation with all the electrons."}, "notes": ["A Bader charge is not an oxidation state: in a salt it's usually smaller, and in an alloy it also counts how the atoms share the space.", "Our own script averages the atoms' charges, and gives any maximum of the density on a bond between two like atoms of a non-metal or metalloid to those atoms.", "Electrons between the atoms, as in an electride, count as an atom's unless the density has a maximum there.", "The values leave out spin–orbit coupling."], "structure": {"cell": {"a": 8.533, "c": 16.721}, "sites": [["Y", "3a", 0, 0, 0], ["Y", "6c", 0, 0, 0.1992], ["Y", "18f", 0.0086, 0.2627, 0.5956], ["Ir", "18f", 0.0176, 0.6204, 0.5682]], "relaxed_in": "r²SCAN", "starting_structure": "a guess, made by putting other elements into another crystal's structure, and relaxing or resizing it with learned potentials"}, "values": {"mean_charges_e": {"Y": 1.57, "Ir": -2.35}, "mean_basin_volumes_Å3": {"Y": 16.8, "Ir": 33.4}}, "ground_state": {"method": "r²SCAN", "program": "our DFT code", "energy_above_hull_meV_per_atom": 20, "magnetic_order": "none"}, "run_times": {"this_property": ["Our DFT code, r²SCAN single point with Bader charges (15 atoms, 324 k-points): 22 s on 16 vCPUs (Intel Xeon)."]}}